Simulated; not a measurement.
{"formula": "Sr2Pd3Bi4", "space_group": "I4/mmm", "property": "plasma frequency and Fermi velocity", "method": {"name": "r²SCAN+rVV10", "program": "The DFT code and BoltzTraP2 26.3.1", "known_error": "In our tests on 28 metals, its plasma frequencies missed the measured ones by 13% in the median and were mostly too high, most of all in the magnets Fe and FeSn, at 1.7 and 2.6 times the measured."}, "notes": ["BoltzTraP2 interpolated the bands from 721 irreducible k-points. The sums over the Fermi surface are at 300 K, without spin–orbit coupling. The plasma frequency is Drude's, unscreened. All electrons are taken to have one mean free path λ, which isn't calculated. Correlations that make electrons heavier are left out."], "structure": {"cell": {"a": 4.723, "c": 42.584}, "sites": [["Sr", "4e", 0, 0, 0.0548], ["Sr", "4e", 0, 0, 0.1874], ["Pd", "4c", 0, 0.5, 0], ["Pd", "4d", 0, 0.5, 0.25], ["Pd", "4e", 0, 0, 0.3458], ["Bi", "4e", 0, 0, 0.2824], ["Bi", "4e", 0, 0, 0.4626], ["Bi", "8g", 0, 0.5, 0.1199]], "relaxed_in": "r²SCAN+rVV10", "starting_structure": "a guess, made by putting other elements into another crystal's structure, and relaxing or resizing it with learned potentials"}, "values": {"plasma_frequency_eV": 3.62, "rms_fermi_velocity_1e5_m_per_s": 5.79, "resistivity_times_mean_free_path_1e-16_ohm_m2": 23.6, "lowest_plasma_frequency_eV": 1.03, "highest_plasma_frequency_eV": 4.37, "resistivity_times_mean_free_path_along_best_axis_1e-16_ohm_m2": 16.3, "resistivity_times_mean_free_path_along_worst_axis_1e-16_ohm_m2": 212}, "ground_state": {"method": "r²SCAN+rVV10", "program": "dft", "energy_above_hull_meV_per_atom": 0, "magnetic_order": "none"}, "notes_on_the_results": {"notes": ["The plasma frequency is 4.37 eV in the ab plane and 1.03 along c, with a root mean square of 3.62. On their own k-mesh, these sums have 0.40 states per eV and atom at the Fermi level.", "The resistivity times λ is 16.3 × 10⁻¹⁶ Ω m² in the ab plane and 212 along c, with a harmonic mean of 23.6."]}, "run_times": {"this_property": ["r²SCAN+rVV10 single point with band energies, 9 runs (18 atoms, 121 k-points): from 12 s (bands at 30 k-points) to 2.5 min (bands at 320 k-points) on 16 vCPUs, summing to 12 min.", "BoltzTraP2, band interpolation and Boltzmann transport, 5 runs (18 atoms, 8 bands): from 3 s (30 irreducible k-points) to 7 s (721 irreducible k-points) on 4 vCPUs (Intel Xeon), summing to 22 s.", "Together these used 3.2 vCPU-hours."]}}